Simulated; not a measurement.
{"series": "Adsorption of Ta(NMe2)5 on Si(111)", "what_changes": "how the surface is ended", "about": "These values are gathered from the members' own records, and the series may have further members that aren't given here. A pair of members is compared in the methods that have both. The methods disagree on it if two put it in opposite orders, each by more than any stated margin, and it's otherwise too close to tell if one is within that margin. Signs are counted likewise. A percentage is null where the mean size is within the margin. Agreement between methods doesn't show that they're right.", "quantities": [{"quantity": "adsorption energy, in eV", "methods_and_checks": ["Plane-wave PAW DFT, with one adsorbate in a periodic slab's cell. A learned potential proposed the poses, r²SCAN+rVV10 relaxed the best, and the other functionals took its lowest structure, which they relaxed again on metals and left as it was elsewhere, so another form may be lower in them. Each value is for the lowest structure found in which the adsorbate stays whole, counted from the clean slab and the free adsorbate, and is negative for binding. A member that reacted in every start, or in effect in its lowest structure, is missing. Reactions weren't searched for and no barrier was calculated, so a member with no remark on a lower product may be only metastable too. Members can also differ in their cell, as each one's coverage shows, and unlike surfaces in their slab's thickness and in how fully they're ended."], "members": [{"member": "Si(111), with one CH₃ on each top Si atom", "note": "0.9 per nm²; no bond to the surface; its class is unchecked against measurements", "r²SCAN+rVV10": -0.62, "rev-vdW-DF2": -0.57, "RPBE-D3": -0.59, "HSE06-D3": -0.65, "ωB97M-V": -0.72}, {"member": "Si(111), with one Cl on each top Si atom", "note": "0.9 per nm²; no bond to the surface; its class is unchecked against measurements; its own record has a doubt", "r²SCAN+rVV10": -0.62, "rev-vdW-DF2": -0.58, "RPBE-D3": -0.59, "HSE06-D3": -0.69}, {"member": "Si(111), with one H on each top Si atom", "note": "0.9 per nm²; no bond to the surface; its class is unchecked against measurements", "r²SCAN+rVV10": -0.57, "rev-vdW-DF2": -0.6, "RPBE-D3": -0.6, "HSE06-D3": -0.77, "ωB97M-V": -0.73}], "agreement": {"margin": 0.05, "all methods": {"on_each_member's_sign": {"agree": 3, "disagree": 0}, "on_each_pair's_order": {"agree": 0, "disagree": 0, "too_close_to_tell": 3}}, "rev-vdW-DF2 against r²SCAN+rVV10": {"on_each_member's_sign": {"agree": 3, "disagree": 0}, "on_each_pair's_order": {"agree": 0, "disagree": 0, "too_close_to_tell": 3}, "mean_difference": 0.02, "mean_absolute_difference_as_percent_of_the_mean_size": 6.6, "mean_absolute_difference_in_changes_between_members_as_percent_of_their_mean_size": null}, "RPBE-D3 against r²SCAN+rVV10": {"on_each_member's_sign": {"agree": 3, "disagree": 0}, "on_each_pair's_order": {"agree": 0, "disagree": 0, "too_close_to_tell": 3}, "mean_difference": 0.01, "mean_absolute_difference_as_percent_of_the_mean_size": 5.0, "mean_absolute_difference_in_changes_between_members_as_percent_of_their_mean_size": null}, "HSE06-D3 against r²SCAN+rVV10": {"on_each_member's_sign": {"agree": 3, "disagree": 0}, "on_each_pair's_order": {"agree": 0, "disagree": 0, "too_close_to_tell": 3}, "mean_difference": -0.1, "mean_absolute_difference_as_percent_of_the_mean_size": 16.6, "mean_absolute_difference_in_changes_between_members_as_percent_of_their_mean_size": null}, "ωB97M-V against r²SCAN+rVV10": {"on_each_member's_sign": {"agree": 2, "disagree": 0}, "on_each_pair's_order": {"agree": 0, "disagree": 0, "too_close_to_tell": 1}, "mean_difference": -0.13, "mean_absolute_difference_as_percent_of_the_mean_size": 21.8, "mean_absolute_difference_in_changes_between_members_as_percent_of_their_mean_size": 120.0}}}]}